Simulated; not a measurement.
{"formula": "CoPd2Pt5", "space_group": "I4/mmm", "property": "plasma frequency and Fermi velocity", "method": {"name": "r²SCAN", "program": "The DFT code and BoltzTraP2 26.3.1", "known_error": "In our tests on 28 metals, its plasma frequencies missed the measured ones by 13% in the median and were mostly too high, most of all in the magnets Fe and FeSn, at 1.7 and 2.6 times the measured."}, "notes": ["The sums over the Fermi surface are at 300 K, without spin–orbit coupling. The plasma frequency is Drude's, unscreened. All electrons are taken to have one mean free path λ, which isn't calculated. Correlations that make electrons heavier are left out.", "These are the figures of the magnetic order that is given, and can change much with that order.", "The remaining notes are on the crystal's structure and ground state.", "A non-collinear magnetic order, of which none was calculated, may be lower.", "r²SCAN can give a metal moments that are too large, or that the real one lacks, and can choose the wrong order."], "caution": "Some of these results are doubtful; see the notes after them.", "structure": {"cell": {"a": 3.887, "c": 15.661}, "sites": [["Co", "2a", 0, 0, 0], ["Pd", "4e", 0, 0, 0.2529], ["Pt", "2b", 0, 0, 0.5], ["Pt", "8g", 0, 0.5, 0.1211]], "relaxed_in": "r²SCAN", "starting_structure": "a guess, made by putting other elements into another crystal's structure, and relaxing or resizing it with learned potentials"}, "values": {"plasma_frequency_eV": 4.18, "rms_fermi_velocity_1e5_m_per_s": 3.08, "resistivity_times_mean_free_path_1e-16_ohm_m2": 9.84, "lowest_plasma_frequency_eV": 3.44, "highest_plasma_frequency_eV": 4.5, "resistivity_times_mean_free_path_along_best_axis_1e-16_ohm_m2": 8.52, "resistivity_times_mean_free_path_along_worst_axis_1e-16_ohm_m2": 14.2}, "ground_state": {"method": "r²SCAN", "program": "dft", "energy_above_hull_meV_per_atom": 0, "magnetic_order": "antiferromagnetic"}, "notes_on_the_results": {"notes": ["The plasma frequency is 4.50 eV in the ab plane and 3.44 along c, with a root mean square of 4.18. On their own k-mesh, these sums have 1.04 states per eV and atom at the Fermi level.", "The resistivity times λ is 8.52 × 10⁻¹⁶ Ω m² in the ab plane and 14.2 along c, with a harmonic mean of 9.84.", "A check of the slopes at some points suggests that the interpolation makes the plasma frequency about 4% too low."]}, "run_times": {"this_property": ["r²SCAN single point with band energies, 80 runs (16 atoms, 450 k-points, spin-polarised): from 79 s (bands at 262 k-points) to 2.8 min (bands at 329 k-points) on 16 vCPUs (AMD EPYC), summing to 2.7 h.", "BoltzTraP2, band interpolation and Boltzmann transport, 4 runs (16 atoms, 24 bands): from 6 s (86 irreducible k-points) to 22 s (1,897 irreducible k-points) on 4 vCPUs (AMD EPYC), summing to 40 s.", "BoltzTraP2, band interpolation and Boltzmann transport, 2 runs (16 atoms, 24 bands): 95 s (5,538 irreducible k-points) and 12 min (15,806 irreducible k-points) on 32 vCPUs (AMD EPYC).", "Together these used 50 vCPU-hours."]}}